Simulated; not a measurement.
{"property": "local vibrational modes of a defect", "host": "zinc-blende CdTe", "formula": "CdTe", "defect": "a vacancy of Te paired with an interstitial H", "symbol": "v_Te–H_i", "charge": "-1", "space_group_of_the_host": "F-43m", "series": ["Local modes of an interstitial H paired with another defect, in zinc-blende CdTe", "Local modes of v_Te–H_i in zinc-blende CdTe, by charge", "Local modes of v_Te–H_i(-1) across hosts"], "method": "Every value is calculated by DFT, and not measured, in the plane-wave PAW program VASP 6.6.1, and is in the meta-GGA r²SCAN unless it's under another method's name. The cell has 64 sites, on the lattice of r²SCAN in our DFT code, with a shifted 2×2×2 k-mesh, a cutoff of 500 eV and the PAW files Cd_GW, H_GW and Te_GW. Its charge has a uniform background, and its forces no correction for that. Each run began with a rough one in PBEsol, from neutral atoms, whose mismatch in charge can set off a BRMIX warning there. The form and spin that it starts from were the lowest at this charge in HSE06, in a search of many sites, shapes and spins in our DFT code, on an earlier build, in which this charge is stable for some Fermi levels. That leaves out states whose carrier spreads into the host's bands. Such a search misses a lower form in about 4% of cases. r²SCAN relaxed that start, and moved the light atom (H#1) by ±0.02 Å along three axes. The other force constants began as the perfect supercell's in r²SCAN, with guessed springs for new bonds. Those that a local mode needs were then calculated, by further moves along it, until at least 95% of it lay along calculated moves. That analysis is by our own code. To compare methods, r²SCAN, the screened hybrid HSE06 and the GGAs PBEsol and RPBE were each set to relax the defect in a cell of 64 sites with one k-point, and to move it there along the highest of those modes, up to three (only the highest of a degenerate set), allowing for a small change in their shape. All keep that one lattice. Each method's own would change its values. A stretch's anharmonic levels solve Schrödinger's equation on r²SCAN's curve along that mode alone. That leaves out its coupling to bends, rotation and the neighbours' own motion, which matters most for H between two atoms or in a strong hydrogen bond. There is no dispersion term, spin–orbit coupling, temperature or zero-point expansion of the lattice.", "lab_check": "For modes of H, r²SCAN passed a check against 43 measured lines, mostly stretches, in Si, Ge, III–V and II–VI compounds and oxides. Taking the anharmonic fundamental where one is given, it was 3.3% off on average and 12% at worst, and its changes between defects in one host were 15% off, with the right sign in all 61 that were over 3%. Ten of those stretches have only a harmonic value, which was 5% too high on average. With the same anharmonic shifts, HSE06 was about 4% off (mostly too high), PBEsol 6% (mostly too low) and RPBE 3%. Over both H and heavier atoms, 45 isotope shifts were 4.6% off. Most of the measured lines were read in abstracts, reviews and tables, and no mode in a gap of the host's bands was among them.", "known_error": "No larger cell was tried in this host. In silicon, a cell of this size with this k-mesh mostly gave wavenumbers up to 3% lower than one of 216 sites, and another structure for H beside Pt or Ag. Harder PAW files at 950 eV changed 115 defects' modes by 0.5% on average and 7% at most. Moving every atom changed three defects' by at most 0.2%. A mode near a band's edge can count as local in one cell and not in another, and one can be missed if it's weakly localised, above all in a gap, or if it lies mostly on a displaced neighbour. Under 1,000 cm⁻¹ HSE06's values, which come from its forces, are now and then rough. ", "definitions": "A local mode here lies outside the perfect crystal's phonon bands (over 1% above their top, or in a gap and 2.5% clear of them), and has at least 30% of its kinetic energy on the light atoms and their neighbours. The defect's other atoms may have modes of their own, which are given apart, and only where they were calculated and lie over 2% above the bands. The point group is that of the atoms within about 3 Å of the defect, to 0.05 Å. Modes that it makes degenerate are given as one, at their mean, since the cell's shape and its k-points can split them, and can lower the point group too. Wavenumbers are harmonic unless they're called anharmonic, and are for each element's commonest isotope. Whether a mode shows in infrared absorption or Raman scattering isn't calculated. A light atom's force constants and own wavenumbers are with every other atom held, along its three principal axes, and aren't lines of a spectrum. Its quartiles are those of the wavenumbers among which its kinetic energy along that axis is shared once all atoms move. Inside the host's bands these are rough, since they rest mostly on the perfect crystal's force constants, and are no sharp lines. A small v is a vacancy.", "notes": ["In the search this charge was stable over less than 0.15 eV of Fermi levels in HSE06, so it may not occur in equilibrium.", "A light atom's bond is 0.8% off that of the search, whose cell had 216 sites, so this cell may be too small for it."], "structure_in_r²SCAN": {"shape": "One H lies between the sites, with 2 Cd at 1.92 Å. A 4-fold site of Te is empty, 1.48 Å from the H. Of the host's other atoms, these have drawn together: Cd–Cd from 4.64 to 2.78 Å.", "point_group": "C2v", "atoms_Å": {"H#1": "0.000 0.000 0.000", "Cd#2": "0.340 -1.334 1.333", "Cd#3": "0.341 1.334 -1.334", "Cd#4": "-3.174 -0.985 -0.984", "Cd#5": "-3.173 0.984 0.986"}, "largest_force_left_eV/Å": 0.008}, "electrons_in_r²SCAN": {"net_spin_μB": 0, "least_gap_within_one_spin_at_the_k_point_eV": 1.5, "energies_of_other_net_spins_above_it_unrelaxed_with_64_sites_and_one_k_point_eV": {"2 μB": 1.55}}, "top_of_the_host's_phonon_bands_in_r²SCAN": "158 cm⁻¹, from the force constants of a perfect cell of 216 sites. Those lack the long-range field of the longest longitudinal optical waves, which may lie higher, or in a gap. Without that field a gap among the optical bands can also close, and a mode in it then isn't listed.", "local_modes": [{"r²SCAN_wavenumber_cm⁻¹": 1217, "degeneracy": 1, "lies": "669% above the host's phonon bands", "motion": "H#1 moves to and fro between Cd#2 and Cd#3, lengthening one distance as it shortens the other: an asymmetric stretch.", "shares_of_its_kinetic_energy": {"H#1": 1.0}, "moves_for_a_longest_of_1": {"H#1": "0.00 -0.71 0.71"}, "changes_of_bonds_with_those_moves": {"H#1–Cd#2": -0.99, "H#1–Cd#3": 0.99}, "direction_of_H#1's_move": "0° from a ⟨110⟩ direction", "isotopes_in_r²SCAN": [{"change": "D in place of H at H#1", "wavenumber_cm⁻¹": 862, "shift_cm⁻¹": -354.8, "ratio_of_H's_to_D's": 1.411}], "anharmonic_in_r²SCAN": {"fundamental_cm⁻¹": "not given, as the stretch pulls on the neighbours too hard for one coordinate to describe it, which makes its harmonic value rough too", "change_in_Cd#2–H#1_in_Å_and_energy_in_eV": ["-0.416 0.711", "-0.208 0.137", "0.000 0.000", "0.208 0.136", "0.416 0.709"]}, "by_method_with_64_sites_and_one_k_point_cm⁻¹": {"r²SCAN": 1219, "HSE06": 1208, "PBEsol": 1158, "RPBE": 1252}, "methods'_range_as_%_of_their_mean": 7.7}, {"r²SCAN_wavenumber_cm⁻¹": 573, "degeneracy": 1, "lies": "262% above the host's phonon bands", "motion": "H#1 moves across its bonds to Cd#2 and Cd#3: a bend, or wag.", "shares_of_its_kinetic_energy": {"H#1": 0.99}, "moves_for_a_longest_of_1": {"H#1": "-1.00 -0.01 -0.01"}, "changes_of_bonds_with_those_moves": {"H#1–Cd#2": 0.18, "H#1–Cd#3": 0.18}, "direction_of_H#1's_move": "0° from a ⟨100⟩ direction", "isotopes_in_r²SCAN": [{"change": "D in place of H at H#1", "wavenumber_cm⁻¹": 407, "shift_cm⁻¹": -166.3, "ratio_of_H's_to_D's": 1.409}], "by_method_with_64_sites_and_one_k_point_cm⁻¹": {"r²SCAN": 563, "HSE06": 559, "PBEsol": 541, "RPBE": 523}, "methods'_range_as_%_of_their_mean": 7.3}, {"r²SCAN_wavenumber_cm⁻¹": 483, "degeneracy": 1, "lies": "205% above the host's phonon bands", "motion": "H#1 moves across its bonds to Cd#2 and Cd#3: a bend, or wag.", "shares_of_its_kinetic_energy": {"H#1": 0.99}, "moves_for_a_longest_of_1": {"H#1": "-0.01 0.71 0.71"}, "direction_of_H#1's_move": "0° from a ⟨110⟩ direction", "isotopes_in_r²SCAN": [{"change": "D in place of H at H#1", "wavenumber_cm⁻¹": 343, "shift_cm⁻¹": -140.2, "ratio_of_H's_to_D's": 1.409}], "by_method_with_64_sites_and_one_k_point_cm⁻¹": {"r²SCAN": 477, "HSE06": 466, "PBEsol": 476, "RPBE": 433}, "methods'_range_as_%_of_their_mean": 9.6}], "light_atoms_in_r²SCAN": [{"atom": "H#1", "neighbours_Å": {"Cd#2": 1.916, "Cd#3": 1.917}, "angle_between_them_°": 160, "principal_axes": [{"axis": "0.00 -0.71 0.71", "force_constant_eV/Å²": 5.47, "own_wavenumber_cm⁻¹": 1215, "quartiles_cm⁻¹": [1220, 1220, 1220]}, {"axis": "1.00 0.01 0.01", "force_constant_eV/Å²": 1.21, "own_wavenumber_cm⁻¹": 571, "quartiles_cm⁻¹": [570, 570, 570]}, {"axis": "-0.01 0.71 0.71", "force_constant_eV/Å²": 0.86, "own_wavenumber_cm⁻¹": 481, "quartiles_cm⁻¹": [480, 480, 480]}], "harmonic_zero_point_energy_saved_by_D_meV": 41}], "bonds_by_method_with_64_sites_and_one_k_point_Å": {"mean from H#1 to Cd#2 and Cd#3": {"r²SCAN": 1.915, "HSE06": 1.928, "PBEsol": 1.929, "RPBE": 1.913}}, "host_crystal": {"primitive_cell_Å": ["3.2787 -3.2787 0.0000", "-3.2787 0.0000 -3.2787", "3.2787 3.2787 0.0000"], "supercell_matrices": {"64 sites": [[-2, -4, -2], [-2, 0, 2], [-2, 0, -2]]}}, "run_times": ["r²SCAN relaxation, force constants and local modes, in VASP, in the small cell, on a 2×2×2 k-mesh (64 atoms): 4,400 s on 32 vCPUs (AMD EPYC).", "r²SCAN relaxation and displacements, in VASP, in the small cell (64 atoms): 775 s on 32 vCPUs (AMD EPYC).", "HSE06 relaxation and displacements, in VASP, in the small cell (64 atoms): 2,788 s on 32 vCPUs (AMD EPYC).", "PBEsol relaxation and displacements, in VASP, in the small cell (64 atoms): 388 s on 32 vCPUs (AMD EPYC).", "RPBE relaxation and displacements, in VASP, in the small cell (64 atoms): 729 s on 32 vCPUs (AMD EPYC).", "r²SCAN single point at another spin, in VASP, in the small cell (64 atoms): 151 s on 32 vCPUs (AMD EPYC)."]}